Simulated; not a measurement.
{"material": "Fm-3m Be₂C(111) on Fm-3m ScN(100)", "family": "junctions of semiconductors and insulators", "design": {"substrate": "ScN", "film": "Be2C", "fit": 1}, "method": "One abrupt interface between two stoichiometric slabs in vacuum, at 0 K, with the film strained to the substrate. Each crystal was relaxed beforehand in r²SCAN+rVV10 in VASP. The learned potential PET-MAD ranked its faces and endings, and with D3 chose the arrangement, and but for a ferromagnet set the film's thinning and inner displacements and each slab's far face, which DFT holds as they are. r²SCAN+rVV10 in our DFT code (PAW, 480 eV, dipole correction) relaxed up to 6 Å on each side of the interface, and the same atoms of each slab alone, for up to three pairs of endings. The values are those of the pair with the highest work of separation less what its two cuts cost in the potential. Band edges are those of the unstrained bulk crystals in HSE06, plus any spin–orbit shift from r²SCAN in VASP, lined up by the atoms' potentials in each slab's middle, and followed to the interface along any field there.", "check_against_measurements": {"summary": "The valence offsets were compared with published measurements on 103 pairs, whatever face was measured, and the conduction offsets on 40, many of them derived from measured gaps. They were 0.91 and 0.93 eV off (root mean square). Half of the valence offsets were within 0.38 eV, but 19 missed by over 1 eV, and the worst by 3.9 eV. Sorted afterwards, those with a face that is said to be made neutral by a partly filled plane, or with a warning of a field, did no better than predicting no change, and those with a gap of over 6 eV were about 1.2 eV off. The work and the dipole are unchecked. About a fifth of the library was added after this comparison: most of its magnets, ordered alloys and semimetals, every crystal of over 24 atoms, and those with Pr, Nd or a noble gas.", "properties": {"valence offset": {"bar": "missed, with a mean error in a change of 0.92 eV, against a bar of 0.35 and 1.76 for predicting no change", "least_change_taken_as_resolved": "0.95 eV"}, "conduction offset": {"bar": "missed, with a mean error in a change of 0.70 eV, against a bar of 0.35 and 1.42 for predicting no change", "least_change_taken_as_resolved": "0.95 eV"}}}, "known_limit": "Our DFT code often warns that a k-mesh, which is shifted off Γ, lacks the crystal's symmetry. For 107 bulk crystals with that warning, the HSE06 gaps were within 0.1 eV of VASP's. Its effect on the slabs is untested.", "warnings": ["Nothing tests whether the two crystals would react, or whether this interface could be grown. Other faces, endings or oxygen contents can give very different values."], "caution": "Some of these results are doubtful; see the notes after them.", "substrate": {"formula": "ScN", "space_group": "Fm-3m", "lattice_lengths_A": [4.503, 4.503, 4.503], "face": "(100)", "cells_in_the_ending": 1, "outer_planes_before_relaxing": "ScN, ScN at 2.3 Å", "hse06_gap_eV": 0.92, "spin_orbit_coupling_included": false, "bare_ionisation_energy_eV": 4.22, "bare_electron_affinity_eV": 3.29}, "film": {"formula": "Be2C", "space_group": "Fm-3m", "lattice_lengths_A": [4.325, 4.325, 4.325], "face": "(111)", "cells_in_the_ending": 1, "outer_planes_before_relaxing": "Be, C at 0.6 Å, Be at 1.2 Å, Be at 2.5 Å", "hse06_gap_eV": 1.91, "spin_orbit_coupling_included": false, "bare_ionisation_energy_eV": 4.12, "bare_electron_affinity_eV": 2.21}, "fit": "6 cells of Be₂C(111) on 5 of ScN(100), with [10-1] along [011], in 50.7 Å² and 244 atoms; the film is strained by +4.1% and +0.2% in the plane and −0.5% along its normal", "values": {"valence_offset_eV": 0.53, "conduction_offset_eV": 1.52, "work_of_separation_J_per_m2": 1.21, "shortest_distance_across_A": 1.67, "interface_dipole_eV": 0.43, "alignment": "staggered (type II), with the lower conduction edge in ScN and the higher valence edge in Be₂C"}, "standard_errors": {"valence_offset_eV": 0.2, "conduction_offset_eV": 0.2}, "definitions": {"valence_offset_eV": "The film's valence edge less the substrate's.", "conduction_offset_eV": "The film's conduction edge less the substrate's.", "work_of_separation_J_per_m2": "The energy to part the interface into two relaxed slabs, with the film still strained.", "shortest_distance_across_A": "The shortest distance between an atom of the substrate and one of the film.", "interface_dipole_eV": "How far joining raises the film's levels against the substrate's, from where a common vacuum level puts them.", "standard_errors": "Rough allowances for tied endings, a field in a slab or charge in r²SCAN's bands. They aren't statistical, and leave out the method's own error."}, "search": ["the learned potential PET-MAD, with D3's dispersion, relaxed 32 placings, and has a work of separation of 1.73 J/m² for this one", "ScN ends, before relaxing and in one cell of its face, in ScN, ScN at 2.3 Å", "Be₂C ends, before relaxing and in one cell of its face, in Be, C at 0.6 Å, Be at 1.2 Å, Be at 2.5 Å"], "other_endings": [], "bonding": "shortest distance across 1.67 Å (Be–N, the film's atom first); contacts within 1.17 times their covalent radii and 0.7 Å of both atoms' shortest: Be–N 9.9 per nm² at 1.67–1.81 Å, Be–Sc 3.9 per nm² at 2.45–2.59 Å, C–Sc 9.9 per nm² at 2.56–2.87 Å", "structure": {"cell_A": [[3.184, 0.0, 0.0], [0.0, 15.922, 0.0], [0.0, 0.0, 53.76]], "symbols": "Sc N Sc N Sc N Sc N Sc N Sc N Sc N Sc N Sc N Sc N Sc N Sc N Sc N Sc N Sc N Sc N Sc N Sc N Sc N Sc N Sc N Sc N Sc N Sc N Sc N Sc N Sc N Sc N Sc N Sc N Sc N Sc N Sc N Sc N Sc N Sc N Sc N Sc N Sc N Sc N Sc N Sc N Sc N Sc N Sc N Sc N Sc N Sc N Sc N Sc N Be C Be Be C Be Be C Be Be C Be Be C Be Be C Be Be C Be Be C Be Be C Be Be C Be Be C Be Be C Be Be C Be Be C Be Be C Be Be C Be Be C Be Be C Be Be C Be Be C Be Be C Be Be C Be Be C Be Be C Be Be C Be Be C Be Be C Be Be C Be Be C Be Be C Be Be C Be Be C Be Be C Be Be C Be Be C Be Be C Be Be C Be Be C Be Be C Be Be C Be Be C Be Be C Be Be C Be Be C Be Be C Be Be C Be Be C Be Be C Be", "substrate_atoms": 100, "positions_from_the_learned_potential_A": [[1.59, 1.59, 6.7], [0.0, 15.92, 6.67], [0.0, 0.0, 8.87], [1.59, 1.59, 8.86], [1.59, 1.59, 11.09], [0.0, 0.0, 11.09], [0.0, 0.0, 13.34], [1.59, 1.59, 13.34], [1.59, 1.59, 15.59], [0.0, 0.0, 15.59], [0.0, 15.92, 17.85], [1.59, 1.59, 17.85], [1.59, 1.59, 20.1], [0.0, 15.92, 20.1], [3.18, 0.0, 22.28], [1.59, 1.59, 22.29], [1.6, 1.59, 24.48], [3.17, 0.01, 24.51], [3.12, 0.06, 26.69], [1.66, 1.59, 26.68], [1.59, 4.78, 6.7], [0.0, 3.18, 6.67], [0.0, 3.18, 8.87], [1.59, 4.78, 8.86], [1.59, 4.78, 11.09], [3.18, 3.18, 11.09], [0.0, 3.18, 13.34], [1.59, 4.78, 13.34], [1.59, 4.78, 15.59], [0.0, 3.18, 15.59], [0.0, 3.18, 17.85], [1.59, 4.78, 17.85], [1.59, 4.78, 20.1], [0.0, 3.18, 20.1], [3.18, 3.19, 22.28], [1.59, 4.78, 22.31], [1.58, 4.74, 24.51], [0.0, 3.17, 24.51], [0.03, 3.13, 26.69], [1.48, 4.68, 26.7], [1.59, 7.96, 6.7], [0.0, 6.37, 6.67], [0.0, 6.37, 8.87], [1.59, 7.96, 8.86], [1.59, 7.96, 11.09], [3.18, 6.37, 11.09], [0.0, 6.37, 13.34], [1.59, 7.96, 13.34], [1.59, 7.96, 15.59], [0.0, 6.37, 15.59], [0.0, 6.37, 17.85], [1.59, 7.96, 17.85], [1.59, 7.96, 20.1], [0.0, 6.37, 20.1], [0.0, 6.37, 22.31], [1.6, 7.97, 22.36], [1.62, 7.95, 24.58], [0.01, 6.35, 24.56], [0.02, 6.26, 26.7], [1.76, 7.85, 26.83], [1.59, 11.14, 6.7], [0.0, 9.55, 6.67], [0.0, 9.55, 8.87], [1.59, 11.14, 8.86], [1.59, 11.15, 11.09], [3.18, 9.55, 11.09], [0.0, 9.55, 13.34], [1.59, 11.15, 13.34], [1.59, 11.15, 15.59], [0.0, 9.55, 15.59], [0.0, 9.55, 17.85], [1.59, 11.15, 17.85], [1.59, 11.15, 20.1], [0.0, 9.55, 20.1], [0.0, 9.55, 22.33], [1.59, 11.14, 22.35], [1.59, 11.16, 24.57], [3.18, 9.55, 24.67], [3.08, 9.54, 26.83], [1.58, 11.28, 26.79], [1.59, 14.33, 6.7], [0.0, 12.74, 6.67], [0.0, 12.74, 8.87], [1.59, 14.33, 8.86], [1.59, 14.33, 11.09], [3.18, 12.74, 11.09], [0.0, 12.74, 13.34], [1.59, 14.33, 13.34], [1.59, 14.33, 15.59], [0.0, 12.74, 15.59], [0.0, 12.74, 17.85], [1.59, 14.33, 17.85], [1.59, 14.33, 20.1], [0.0, 12.74, 20.1], [3.18, 12.73, 22.31], [1.59, 14.33, 22.31], [1.58, 14.36, 24.48], [0.0, 12.76, 24.56], [0.05, 12.86, 26.69], [1.54, 14.43, 26.68], [2.35, 7.17, 47.09], [0.76, 6.27, 46.63], [0.76, 8.02, 46.01], [0.76, 6.26, 44.77], [0.76, 8.01, 44.13], [2.35, 7.12, 43.52], [0.76, 8.01, 42.29], [2.35, 7.12, 41.67], [0.76, 6.23, 41.04], [2.35, 7.12, 39.81], [0.76, 6.23, 39.18], [0.76, 8.0, 38.55], [0.76, 6.24, 37.32], [0.76, 8.0, 36.7], [2.35, 7.11, 36.07], [0.76, 8.01, 34.84], [2.35, 7.12, 34.21], [0.76, 6.23, 33.58], [2.34, 7.08, 32.38], [0.77, 6.23, 31.76], [0.74, 7.96, 31.22], [0.71, 6.29, 29.83], [0.69, 8.06, 29.42], [2.05, 7.38, 28.56], [0.76, 4.51, 47.09], [2.35, 3.61, 46.63], [2.35, 5.37, 46.01], [2.35, 3.6, 44.77], [2.35, 5.36, 44.13], [0.76, 4.47, 43.52], [2.35, 5.36, 42.29], [0.76, 4.46, 41.67], [2.35, 3.57, 41.04], [0.76, 4.47, 39.81], [2.35, 3.58, 39.18], [2.35, 5.34, 38.55], [2.35, 3.59, 37.32], [2.35, 5.35, 36.7], [0.76, 4.46, 36.07], [2.35, 5.36, 34.84], [0.76, 4.46, 34.21], [2.35, 3.57, 33.58], [0.77, 4.46, 32.31], [2.36, 3.59, 31.69], [2.37, 5.35, 31.04], [2.45, 3.57, 29.71], [2.42, 5.51, 29.21], [1.14, 4.58, 28.45], [2.35, 1.86, 47.09], [0.76, 0.96, 46.63], [0.76, 2.71, 46.01], [0.76, 0.95, 44.77], [0.76, 2.71, 44.13], [2.35, 1.81, 43.52], [0.76, 2.7, 42.29], [2.35, 1.81, 41.67], [0.76, 0.92, 41.04], [2.35, 1.82, 39.81], [0.76, 0.93, 39.18], [0.76, 2.69, 38.55], [0.76, 0.93, 37.32], [0.76, 2.7, 36.7], [2.35, 1.8, 36.07], [0.76, 2.7, 34.84], [2.35, 1.81, 34.21], [0.76, 0.92, 33.58], [2.36, 1.82, 32.28], [0.74, 0.91, 31.69], [0.79, 2.69, 30.98], [0.62, 0.79, 29.72], [0.78, 2.78, 29.15], [1.89, 1.64, 28.38], [0.76, 15.13, 47.09], [2.35, 14.23, 46.63], [2.35, 0.06, 46.01], [2.35, 14.22, 44.77], [2.35, 0.05, 44.13], [0.76, 15.08, 43.52], [2.35, 0.05, 42.29], [0.76, 15.08, 41.67], [2.35, 14.19, 41.04], [0.76, 15.09, 39.81], [2.35, 14.19, 39.18], [2.35, 0.04, 38.55], [2.35, 14.2, 37.32], [2.35, 0.04, 36.7], [0.76, 15.07, 36.07], [2.35, 0.05, 34.84], [0.76, 15.08, 34.21], [2.35, 14.19, 33.58], [0.74, 15.11, 32.32], [2.4, 14.18, 31.72], [2.29, 0.0, 31.0], [2.56, 14.04, 29.8], [2.26, 15.91, 29.16], [1.38, 14.6, 28.33], [2.35, 12.47, 47.09], [0.76, 11.57, 46.63], [0.76, 13.33, 46.01], [0.76, 11.56, 44.77], [0.76, 13.32, 44.13], [2.35, 12.43, 43.52], [0.76, 13.32, 42.29], [2.35, 12.43, 41.67], [0.76, 11.53, 41.04], [2.35, 12.43, 39.81], [0.76, 11.54, 39.18], [0.76, 13.3, 38.55], [0.76, 11.55, 37.32], [0.76, 13.31, 36.7], [2.35, 12.42, 36.07], [0.76, 13.32, 34.84], [2.35, 12.43, 34.21], [0.76, 11.53, 33.58], [2.4, 12.44, 32.37], [0.75, 11.53, 31.79], [0.9, 13.32, 31.1], [0.44, 11.68, 30.02], [0.93, 13.16, 29.24], [1.68, 11.67, 28.39], [0.76, 9.82, 47.09], [2.35, 8.92, 46.63], [2.35, 10.67, 46.01], [2.35, 8.91, 44.77], [2.35, 10.67, 44.13], [0.76, 9.77, 43.52], [2.35, 10.66, 42.29], [0.76, 9.77, 41.67], [2.35, 8.88, 41.04], [0.76, 9.78, 39.81], [2.35, 8.89, 39.18], [2.35, 10.65, 38.55], [2.35, 8.89, 37.32], [2.35, 10.66, 36.7], [0.76, 9.77, 36.07], [2.35, 10.66, 34.84], [0.76, 9.77, 34.21], [2.35, 8.88, 33.58], [0.74, 9.76, 32.41], [2.33, 8.87, 31.84], [2.28, 10.6, 31.19], [2.38, 8.8, 30.04], [2.42, 10.5, 29.4], [0.84, 9.75, 29.24]], "relaxed_positions_A": [[1.59, 1.59, 6.7], [0.0, 15.92, 6.67], [0.0, 0.0, 8.87], [1.59, 1.59, 8.86], [1.59, 1.59, 11.09], [0.0, 0.0, 11.09], [0.0, 0.0, 13.34], [1.59, 1.59, 13.34], [1.59, 1.59, 15.59], [0.0, 0.0, 15.59], [0.0, 15.92, 17.85], [1.59, 1.59, 17.85], [1.59, 1.59, 20.1], [0.0, 15.92, 20.1], [3.18, 0.0, 22.3], [1.59, 1.59, 22.31], [1.6, 1.6, 24.51], [3.17, 0.01, 24.54], [3.11, 0.05, 26.75], [1.65, 1.6, 26.72], [1.59, 4.78, 6.7], [0.0, 3.18, 6.67], [0.0, 3.18, 8.87], [1.59, 4.78, 8.86], [1.59, 4.78, 11.09], [3.18, 3.18, 11.09], [0.0, 3.18, 13.34], [1.59, 4.78, 13.34], [1.59, 4.78, 15.59], [0.0, 3.18, 15.59], [0.0, 3.18, 17.85], [1.59, 4.78, 17.85], [1.59, 4.78, 20.1], [0.0, 3.18, 20.1], [3.18, 3.19, 22.3], [1.59, 4.78, 22.33], [1.57, 4.75, 24.54], [0.0, 3.17, 24.54], [0.04, 3.13, 26.76], [1.48, 4.69, 26.75], [1.59, 7.96, 6.7], [0.0, 6.37, 6.67], [0.0, 6.37, 8.87], [1.59, 7.96, 8.86], [1.59, 7.96, 11.09], [3.18, 6.37, 11.09], [0.0, 6.37, 13.34], [1.59, 7.96, 13.34], [1.59, 7.96, 15.59], [0.0, 6.37, 15.59], [0.0, 6.37, 17.85], [1.59, 7.96, 17.85], [1.59, 7.96, 20.1], [0.0, 6.37, 20.1], [0.0, 6.37, 22.33], [1.6, 7.97, 22.38], [1.62, 7.94, 24.61], [0.0, 6.35, 24.6], [-0.0, 6.24, 26.77], [1.77, 7.87, 26.87], [1.59, 11.14, 6.7], [0.0, 9.55, 6.67], [0.0, 9.55, 8.87], [1.59, 11.14, 8.86], [1.59, 11.15, 11.09], [3.18, 9.55, 11.09], [0.0, 9.55, 13.34], [1.59, 11.15, 13.34], [1.59, 11.15, 15.59], [0.0, 9.55, 15.59], [0.0, 9.55, 17.85], [1.59, 11.15, 17.85], [1.59, 11.15, 20.1], [0.0, 9.55, 20.1], [0.0, 9.55, 22.34], [1.6, 11.14, 22.37], [1.6, 11.16, 24.6], [3.19, 9.55, 24.69], [3.13, 9.53, 26.86], [1.6, 11.28, 26.84], [1.59, 14.33, 6.7], [0.0, 12.74, 6.67], [0.0, 12.74, 8.87], [1.59, 14.33, 8.86], [1.59, 14.33, 11.09], [3.18, 12.74, 11.09], [0.0, 12.74, 13.34], [1.59, 14.33, 13.34], [1.59, 14.33, 15.59], [0.0, 12.74, 15.59], [0.0, 12.74, 17.85], [1.59, 14.33, 17.85], [1.59, 14.33, 20.1], [0.0, 12.74, 20.1], [3.19, 12.73, 22.32], [1.59, 14.33, 22.33], [1.58, 14.37, 24.52], [0.01, 12.76, 24.59], [0.07, 12.85, 26.74], [1.55, 14.43, 26.72], [2.34, 7.17, 47.16], [0.75, 6.27, 46.71], [0.75, 8.02, 46.08], [0.75, 6.26, 44.84], [0.75, 8.02, 44.2], [2.34, 7.12, 43.59], [0.75, 8.01, 42.37], [2.35, 7.12, 41.74], [0.75, 6.23, 41.11], [2.34, 7.13, 39.88], [0.75, 6.24, 39.25], [0.75, 8.0, 38.63], [0.75, 6.24, 37.4], [0.75, 8.01, 36.77], [2.35, 7.12, 36.14], [0.75, 8.01, 34.91], [2.35, 7.12, 34.28], [0.75, 6.23, 33.66], [2.33, 7.08, 32.45], [0.77, 6.23, 31.82], [0.74, 7.96, 31.28], [0.72, 6.3, 29.87], [0.68, 8.06, 29.47], [2.06, 7.42, 28.6], [0.75, 4.52, 47.16], [2.34, 3.62, 46.71], [2.34, 5.37, 46.08], [2.34, 3.61, 44.84], [2.34, 5.36, 44.2], [0.75, 4.47, 43.59], [2.34, 5.36, 42.37], [0.75, 4.47, 41.74], [2.35, 3.58, 41.11], [0.75, 4.47, 39.88], [2.35, 3.58, 39.25], [2.35, 5.35, 38.63], [2.34, 3.59, 37.4], [2.35, 5.35, 36.77], [0.75, 4.46, 36.14], [2.34, 5.36, 34.91], [0.75, 4.47, 34.28], [2.35, 3.58, 33.66], [0.77, 4.46, 32.37], [2.36, 3.59, 31.74], [2.38, 5.36, 31.1], [2.45, 3.57, 29.76], [2.44, 5.51, 29.24], [1.14, 4.59, 28.5], [2.34, 1.86, 47.16], [0.75, 0.96, 46.71], [0.75, 2.72, 46.08], [0.75, 0.95, 44.84], [0.75, 2.71, 44.2], [2.34, 1.82, 43.59], [0.75, 2.71, 42.37], [2.35, 1.82, 41.74], [0.75, 0.92, 41.11], [2.34, 1.82, 39.88], [0.75, 0.93, 39.25], [0.75, 2.69, 38.63], [0.75, 0.94, 37.4], [0.75, 2.7, 36.77], [2.35, 1.81, 36.14], [0.75, 2.71, 34.91], [2.35, 1.82, 34.28], [0.75, 0.92, 33.66], [2.36, 1.82, 32.35], [0.73, 0.92, 31.74], [0.79, 2.69, 31.05], [0.61, 0.8, 29.79], [0.78, 2.79, 29.19], [1.87, 1.62, 28.42], [0.75, 15.13, 47.16], [2.34, 14.23, 46.71], [2.34, 0.06, 46.08], [2.34, 14.22, 44.84], [2.34, 0.06, 44.2], [0.75, 15.09, 43.59], [2.34, 0.05, 42.37], [0.75, 15.08, 41.74], [2.35, 14.19, 41.11], [0.75, 15.09, 39.88], [2.35, 14.2, 39.25], [2.35, 0.04, 38.63], [2.34, 14.2, 37.4], [2.35, 0.05, 36.77], [0.75, 15.08, 36.14], [2.34, 0.05, 34.91], [0.75, 15.08, 34.28], [2.35, 14.19, 33.66], [0.73, 15.11, 32.39], [2.4, 14.18, 31.78], [2.28, 0.0, 31.06], [2.54, 14.05, 29.85], [2.25, 15.92, 29.21], [1.37, 14.58, 28.38], [2.34, 12.48, 47.16], [0.75, 11.58, 46.71], [0.75, 13.33, 46.08], [0.75, 11.57, 44.84], [0.75, 13.33, 44.2], [2.34, 12.43, 43.59], [0.75, 13.32, 42.37], [2.35, 12.43, 41.74], [0.75, 11.54, 41.11], [2.34, 12.44, 39.88], [0.75, 11.55, 39.25], [0.75, 13.31, 38.63], [0.75, 11.55, 37.4], [0.75, 13.31, 36.77], [2.35, 12.42, 36.14], [0.75, 13.32, 34.91], [2.35, 12.43, 34.28], [0.75, 11.54, 33.66], [2.38, 12.44, 32.44], [0.74, 11.54, 31.84], [0.89, 13.32, 31.16], [0.42, 11.68, 30.07], [0.9, 13.16, 29.28], [1.68, 11.68, 28.45], [0.75, 9.82, 47.16], [2.34, 8.93, 46.71], [2.34, 10.68, 46.08], [2.34, 8.92, 44.84], [2.34, 10.67, 44.2], [0.75, 9.78, 43.59], [2.34, 10.67, 42.37], [0.75, 9.78, 41.74], [2.35, 8.88, 41.11], [0.75, 9.78, 39.88], [2.35, 8.89, 39.25], [2.35, 10.65, 38.63], [2.34, 8.9, 37.4], [2.35, 10.66, 36.77], [0.75, 9.77, 36.14], [2.34, 10.67, 34.91], [0.75, 9.78, 34.28], [2.35, 8.88, 33.66], [0.73, 9.76, 32.48], [2.33, 8.87, 31.89], [2.27, 10.61, 31.27], [2.38, 8.81, 30.11], [2.42, 10.5, 29.46], [0.82, 9.74, 29.28]], "largest_force_eV_per_A": 0.017}, "notes_on_the_results": {"warnings": ["The slab of ScN carries a field, by which its levels are put 0.17 eV lower at the interface than in its middle. The values are less sure for that.", "In r²SCAN's narrower gaps the two crystals' bands overlap, so charge that passes between them may make the offsets too small."]}, "run_times": ["structure search with the learned potential PET-MAD and D3 (244 atoms): 884 s on 16 vCPUs (AMD EPYC).", "r²SCAN+rVV10 potentials and edges of a bulk crystal in our DFT code, 2 runs (2 to 3 atoms): 3 to 4 s each on 16 vCPUs (AMD EPYC).", "HSE06 band edges of a bulk crystal in our DFT code, 2 runs (2 to 3 atoms): 4 to 5 s each on 16 vCPUs (AMD EPYC).", "r²SCAN+rVV10 relaxation of a slab in our DFT code, 3 runs (100 to 244 atoms): 98 to 694 s each on 16 vCPUs (AMD EPYC, Intel Xeon).", "r²SCAN+rVV10 single point of a slab in our DFT code, 3 runs (100 to 244 atoms): 72 to 359 s each on 16 vCPUs (AMD EPYC, Intel Xeon)."]}